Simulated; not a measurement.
{"formula": "Be2B24C", "space_group": "C222", "property": "Bader charges", "method": {"name": "r²SCAN, with Bader's analysis of the density", "program": "our DFT code", "known_error": "In our tests on over 100 crystals, our DFT code's and VASP's mean charges of an element differed by 0.01 e in the median, and by about 0.3 e at most, in perchlorates, where our DFT code's match a calculation with all the electrons."}, "notes": ["Sites are numbered by element in the order of the structure's list, and are given only where an element's atoms differ by 0.05 e or more.", "A Bader charge is not an oxidation state: in a salt it's usually smaller, and in an alloy it also counts how the atoms share the space.", "Our own script averages the atoms' charges, and gives any maximum of the density on a bond between two like atoms of a non-metal or metalloid to those atoms.", "The remaining notes are on the crystal's structure and ground state.", "The gap in r²SCAN is typically 20 to 30% too narrow, by our tests."], "structure": {"cell": {"a": 12.26, "b": 12.416, "c": 5.053}, "sites": [["Be", "2a", 0, 0, 0], ["Be", "2c", 0.5, 0, 0.5], ["Be", "4k", 0.25, 0.25, 0.645], ["B", "8l", 0.0053, 0.252, 0.3341], ["B", "8l", 0.0443, 0.1362, 0.1506], ["B", "8l", 0.044, 0.3696, 0.1561], ["B", "8l", 0.0959, 0.1817, 0.8363], ["B", "8l", 0.0957, 0.3251, 0.8392], ["B", "8l", 0.1279, 0.0439, 0.3443], ["B", "8l", 0.1293, 0.2519, 0.1293], ["B", "8l", 0.135, 0.4555, 0.3484], ["B", "8l", 0.1731, 0.0927, 0.6626], ["B", "8l", 0.1802, 0.4075, 0.6658], ["B", "8l", 0.2477, 0.0054, 0.1647], ["B", "8l", 0.2478, 0.1258, 0.375], ["C", "4k", 0.25, 0.25, 0.2649]], "relaxed_in": "r²SCAN", "starting_structure": "a guess, made by putting other elements into another crystal's structure, and relaxing or resizing it with learned potentials"}, "values": {"mean_charges_e": {"Be": 1.7, "B": -0.03, "C": -2.58}, "charges_of_unlike_sites_e": {"B1": 0.04, "B2": -0.44, "B3": 0.0, "B4": -0.17, "B5": -0.1, "B6": 0.0, "B7": 0.6, "B8": -0.45, "B9": -0.16, "B10": -0.23, "B11": 0.07, "B12": 0.44}, "mean_basin_volumes_Å3": {"Be": 1.9, "B": 7.3, "C": 13.5}}, "ground_state": {"method": "r²SCAN", "program": "our DFT code", "energy_above_hull_meV_per_atom": 0, "magnetic_order": "none"}, "notes_on_the_results": {"notes": ["The remaining notes are on the crystal's structure and ground state.", "The crystal's relaxation began in space group C2 with 54 atoms in the primitive cell, and ended within 0.03 Å of the higher symmetry of space group C222."]}, "run_times": {"this_property": ["Our DFT code, r²SCAN single point with Bader charges (54 atoms, 90 k-points): 41 s on 16 vCPUs (Intel Xeon)."]}}